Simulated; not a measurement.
{"series": "Pairs of Ga on a site of In with a defect between the sites in bixbyite In2O3, at the charge 0", "what_changes": "the partner", "about": "These values are gathered from the members' own records, and the series may have further members that aren't given here. A pair of members is compared in the methods that have both. The methods disagree on it if two put it in opposite orders, each by more than any stated margin, and it's otherwise too close to tell if one is within that margin. Signs are counted likewise. A percentage is null where the mean size is within the margin. Agreement between methods doesn't show that they're right.", "quantities": [{"quantity": "the relaxation volume, in Å³", "methods_and_checks": ["Plane-wave PAW DFT, from supercells' stresses, with each method on its own lattice. Against measurements, and as a share of their mean size, HSE06 missed the volumes of 12 dopants in Si, Ge, GaAs and diamond by 20% on average, the pressure shifts of 16 levels in Si, Ge, GaAs and InP by 19%, and the traceless dipoles of 6 defects in Si and diamond by 26%, with every clear sign right. Most of those levels' shifts are largely the band's own. No other host was checked, and so no oxide or nitride."], "members": [{"member": "an interstitial F", "HSE06": -0.2, "DD-r²SCAN": -0.6, "r²SCAN": -0.9}, {"member": "an interstitial O", "HSE06": -0.2, "DD-r²SCAN": -0.5, "r²SCAN": -0.6}], "agreement": {"margin": 0.7, "all methods": {"on_each_member's_sign": {"agree": 0, "disagree": 0, "too_close_to_tell": 2}, "on_each_pair's_order": {"agree": 0, "disagree": 0, "too_close_to_tell": 1}}, "DD-r²SCAN against HSE06": {"on_each_member's_sign": {"agree": 0, "disagree": 0, "too_close_to_tell": 2}, "on_each_pair's_order": {"agree": 0, "disagree": 0, "too_close_to_tell": 1}, "mean_difference": -0.35, "mean_absolute_difference_as_percent_of_the_mean_size": null, "mean_absolute_difference_in_changes_between_members_as_percent_of_their_mean_size": null}, "r²SCAN against HSE06": {"on_each_member's_sign": {"agree": 0, "disagree": 0, "too_close_to_tell": 2}, "on_each_pair's_order": {"agree": 0, "disagree": 0, "too_close_to_tell": 1}, "mean_difference": -0.55, "mean_absolute_difference_as_percent_of_the_mean_size": null, "mean_absolute_difference_in_changes_between_members_as_percent_of_their_mean_size": null}}}]}